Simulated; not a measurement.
{"material": "R3c BiAlO₃(11-20) on P4₂/mnm MgF₂(100)", "family": "junctions of semiconductors and insulators", "design": {"substrate": "MgF2", "film": "BiAlO3", "fit": 1}, "method": "One abrupt interface between two stoichiometric slabs in vacuum, at 0 K, with the film strained to the substrate. Indices are on the axes of each space group's standard setting. Each crystal was relaxed beforehand in r²SCAN+rVV10 in VASP. The learned potential PET-MAD ranked its faces and endings, and with D3 chose the arrangement, and but for magnetic metals and some other magnets set the film's thinning and inner displacements and each slab's far face, which DFT holds as they are. r²SCAN+rVV10 in our DFT code (PAW, 480 eV, dipole correction) relaxed up to 6 Å on each side of the interface, and the same atoms of each slab alone, for up to three pairs of endings. The values are those of the pair with the highest work of separation less the cost of its two cuts, which is the potential's less what the bare slabs gain in DFT. That pair's bare film is then compared, by its shape, with a table, made once beforehand, of the substrates that this library's calculations relaxed for the same cut of its face. Here the most like of them lies clearly above the lowest in a cell that tiles this one, of those with no more paired anions. So the film is also started from that lowest slab, strained to fit, and relaxed and run in the same way as the search's. It ends 0.13 J/m² lower, so the work of separation, the film's bare levels and the dipole are that film's. The field that carries the film's band edges to the interface in the joined cell is still fitted with the search's own film. Band edges are those of the unstrained bulk crystals in HSE06, plus any spin–orbit shift, lined up by the atoms' potentials in each slab's middle, and followed to the interface along any field there. The spin–orbit shifts of BiAlO₃ are HSE06's own, on that build. They're how far the whole zone's edges move, against the mean potential, when the coupling is turned on.", "check_against_measurements": {"summary": "The valence offsets were compared with published measurements on 103 pairs, whatever face was measured, and the conduction offsets on 40, many of them derived from measured gaps. They were 0.91 and 0.93 eV off (root mean square). Half of the valence offsets were within 0.38 eV, but 19 missed by over 1 eV, and the worst by 3.9 eV. Sorted afterwards, those with a face that is said to be made neutral by a partly filled plane, or with a warning of a field, did no better than predicting no change, and those with a gap of over 6 eV were about 1.2 eV off. The work and the dipole are unchecked. About a fifth of the library was added after this comparison: most of its magnets, ordered alloys and semimetals, every crystal of over 24 atoms, and those with Pr, Nd or a noble gas.", "properties": {"valence offset": {"bar": "missed, with a mean error in a change of 0.92 eV, against a bar of 0.35 and 1.76 for predicting no change", "least_change_taken_as_resolved": "0.95 eV"}, "conduction offset": {"bar": "missed, with a mean error in a change of 0.70 eV, against a bar of 0.35 and 1.42 for predicting no change", "least_change_taken_as_resolved": "0.95 eV"}}}, "known_limit": "Our DFT code often warns that a k-mesh, which is shifted off Γ, lacks the crystal's symmetry. For 107 bulk crystals with that warning, the HSE06 gaps were within 0.1 eV of VASP's. Its effect on the slabs is untested.", "warnings": ["Nothing tests how far the two crystals would react in time, or whether this interface could be grown. Other faces, endings or oxygen contents can give very different values."], "caution": "Some of these results are doubtful; see the notes after them.", "substrate": {"formula": "MgF2", "space_group": "P4_2/mnm", "lattice_lengths_A": [4.586, 4.586, 3.027], "face": "(100)", "cells_in_the_ending": 1, "outer_planes_before_relaxing": "F, Mg at 0.9 Å, F at 1.8 Å, F at 2.3 Å", "on_the_relaxed_bare_face": "each element's outermost atom lies at a depth of 0.0 Å for F and 1.0 Å for Mg", "hse06_gap_eV": 9.63, "r2scan_rvv10_gap_without_spin_orbit_coupling_eV": 8.14, "spin_orbit_coupling_included": false, "bare_ionisation_energy_eV": 11.62, "bare_electron_affinity_eV": 1.98}, "film": {"formula": "BiAlO3", "space_group": "R3c", "lattice_lengths_A": [5.351, 5.351, 13.242], "face": "(11-20)", "cells_in_the_ending": 1, "outer_planes_before_relaxing": "O₂, Bi₂Al₂O at 1.4 Å, O at 1.6 Å, O₄ at 2.7 Å (the cut goes through a plane of O₄, and leaves it partly filled, with O₂)", "on_the_relaxed_bare_face": "each element's outermost atom lies at a depth of 0.0 Å for Bi, 0.2 Å for O and 1.3 Å for Al", "note": "The lattice lengths are the unstrained crystal's, and the bare levels the strained film's.", "hse06_gap_eV": 3.56, "r2scan_rvv10_gap_without_spin_orbit_coupling_eV": 3.33, "spin_orbit_coupling_included": true, "bare_ionisation_energy_eV": 6.14, "bare_electron_affinity_eV": 2.59}, "fit": "1 cell of BiAlO₃(11-20) on 3 of MgF₂(100), with [1-10-1] along [01-1], in 41.6 Å² and 142 atoms; the film is strained by +3.9% and −2.0% in the plane and +0.4% along its normal", "values": {"valence_offset_eV": 3.39, "conduction_offset_eV": -2.69, "work_of_separation_J_per_m2": 1.45, "shortest_distance_across_A": 1.85, "interface_dipole_eV": -2.09, "alignment": "straddling (type I), with the lower conduction edge in BiAlO₃ and the higher valence edge in BiAlO₃"}, "standard_errors": {}, "definitions": {"valence_offset_eV": "The film's valence edge less the substrate's.", "conduction_offset_eV": "The film's conduction edge less the substrate's.", "work_of_separation_J_per_m2": "The energy to part the interface into two relaxed slabs, with the film still strained.", "shortest_distance_across_A": "The shortest distance between an atom of the substrate and one of the film.", "interface_dipole_eV": "How far joining raises the film's levels against the substrate's, from where a common vacuum level puts them."}, "search": ["the learned potential PET-MAD, with D3's dispersion, relaxed 48 placings of 3 pairs of endings, and has a work of separation of 1.63 J/m² for this one, against its own bare slabs", "MgF₂ ends, before relaxing and in one cell of its face, in F, Mg at 0.9 Å, F at 1.8 Å, F at 2.3 Å", "BiAlO₃ ends, before relaxing and in one cell of its face, in O₂, Bi₂Al₂O at 1.4 Å, O at 1.6 Å, O₄ at 2.7 Å (the cut goes through a plane of O₄, and leaves it partly filled, with O₂)"], "other_endings": ["with BiAlO₃ ending in O₂, Bi₂Al₂O at 1.4 Å, O at 1.7 Å, O₄ at 2.8 Å (the cut goes through a plane of O₄, and leaves it partly filled, with O₂), the search's own cells rank 0.11 J/m² behind in the same DFT, and that pair was taken no further", "with BiAlO₃ ending in O₂, Bi₂Al₂O at 1.2 Å, O at 1.5 Å, O₄ at 2.6 Å (the cut goes through a plane of O₄, and leaves it partly filled, with O₂), the search's own cells rank 0.29 J/m² behind in the same DFT, and that pair was taken no further"], "bonding": "shortest distance across 1.85 Å (Al–F, the film's atom first); contacts within 1.17 times their covalent radii and 0.7 Å of both atoms' shortest: Al–F 4.8 per nm² at 1.85–1.92 Å, O–Mg 7.2 per nm² at 1.99–2.10 Å, Bi–F 2.4 per nm² at 2.38 Å", "structure": {"cell_A": [[3.027, 4.586, 0.0], [-6.053, 4.586, 0.0], [0.0, 0.0, 50.4]], "symbols": "F Mg F F Mg F F Mg F F Mg F F Mg F F Mg F F Mg F F Mg F F Mg F F Mg F F Mg F F Mg F F Mg F F Mg F F Mg F F Mg F F Mg F F Mg F F Mg F F Mg F F Mg F F Mg F F Mg F F Mg F O O O Bi Bi Al Al O O O O O O Bi Bi Al Al O O O O O O Bi Bi Al Al O O O O O O Bi Bi Al Al O O O O O O Bi Bi Al Al O O O O O O Bi Bi Al Al O O O O O O Bi Bi Al Al O O O", "substrate_atoms": 72, "positions_from_the_learned_potential_A": [[-3.03, 6.22, 6.59], [-1.51, 6.82, 7.57], [-3.03, 7.89, 8.42], [-1.51, 5.54, 9.03], [-3.03, 4.59, 9.91], [-4.54, 3.66, 10.79], [-3.03, 5.96, 11.32], [-1.51, 6.88, 12.22], [-3.03, 7.78, 13.12], [-1.51, 5.49, 13.6], [-3.03, 4.59, 14.51], [-4.54, 3.68, 15.41], [-3.03, 5.97, 15.9], [-1.51, 6.88, 16.8], [-3.03, 7.78, 17.71], [-1.51, 5.49, 18.19], [-3.03, 4.59, 19.1], [-4.54, 3.67, 19.99], [-3.02, 5.98, 20.48], [-1.52, 6.9, 21.43], [-3.06, 7.91, 22.23], [-1.51, 5.48, 22.8], [-3.01, 4.56, 23.66], [-4.56, 3.57, 24.28], [-0.0, 1.64, 6.59], [-4.54, 6.82, 7.57], [-0.0, 3.31, 8.42], [-4.54, 5.54, 9.03], [-0.0, 0.0, 9.91], [1.51, 3.66, 10.79], [0.0, 1.37, 11.32], [1.51, 2.29, 12.22], [-0.0, 3.2, 13.12], [-4.54, 5.49, 13.6], [0.0, 0.0, 14.51], [1.51, 3.68, 15.41], [0.0, 1.39, 15.9], [1.51, 2.29, 16.8], [-0.0, 3.2, 17.71], [-4.54, 5.49, 18.19], [0.0, 0.0, 19.1], [1.5, 3.67, 19.98], [-0.01, 1.36, 20.54], [1.53, 2.33, 21.38], [-0.01, 3.15, 22.38], [-4.44, 5.58, 22.77], [0.06, 0.13, 23.67], [1.73, 3.69, 24.82], [-0.0, 6.22, 6.59], [-1.51, 2.24, 7.57], [-3.03, 3.31, 8.42], [1.51, 5.54, 9.03], [-0.0, 4.59, 9.91], [-1.51, 3.66, 10.79], [0.0, 5.96, 11.32], [-1.51, 2.29, 12.22], [-3.03, 3.2, 13.12], [1.51, 5.49, 13.6], [-0.0, 4.59, 14.51], [-1.51, 3.68, 15.41], [0.0, 5.97, 15.9], [-1.51, 2.29, 16.8], [-3.03, 3.2, 17.71], [1.51, 5.49, 18.19], [-0.0, 4.59, 19.1], [-1.5, 3.65, 20.0], [-0.0, 5.94, 20.52], [-1.52, 2.26, 21.42], [-2.99, 3.22, 22.24], [1.44, 5.53, 22.99], [-0.09, 4.46, 23.82], [-0.44, 5.87, 25.18], [1.02, 1.72, 43.81], [-2.37, 3.98, 43.62], [0.02, 3.82, 42.67], [-1.38, 2.16, 42.78], [-4.42, 4.5, 42.92], [-1.51, 4.91, 42.25], [1.44, 2.68, 42.31], [-3.03, 6.01, 42.21], [0.54, 1.46, 41.28], [-0.52, 5.99, 41.21], [-1.97, 3.57, 41.09], [2.18, 3.73, 41.05], [-4.53, 3.69, 40.0], [-2.91, 6.55, 39.76], [0.13, 4.21, 39.72], [0.08, 0.42, 39.86], [-2.96, 2.68, 39.84], [-1.52, 1.36, 39.55], [-0.86, 5.98, 38.59], [-5.1, 5.95, 38.5], [-3.6, 8.25, 38.44], [-2.36, 3.68, 38.35], [-0.0, 3.68, 37.32], [-1.49, 1.94, 37.14], [-4.51, 4.23, 37.12], [-1.47, 4.98, 37.13], [1.56, 2.69, 37.13], [-3.03, 5.97, 36.94], [0.67, 1.39, 35.91], [-0.55, 5.96, 35.83], [-2.06, 3.67, 35.75], [2.18, 3.68, 35.66], [-4.54, 3.68, 34.63], [-3.0, 6.52, 34.45], [0.03, 4.23, 34.43], [0.05, 0.4, 34.44], [-2.98, 2.69, 34.44], [-1.52, 1.39, 34.26], [-0.85, 5.97, 33.23], [-5.08, 5.96, 33.14], [-3.57, 8.25, 33.06], [-2.36, 3.68, 32.98], [-0.0, 3.68, 31.94], [-1.49, 1.94, 31.77], [-4.51, 4.23, 31.75], [-1.47, 4.98, 31.76], [1.56, 2.69, 31.76], [-3.03, 5.97, 31.57], [0.66, 1.38, 30.56], [-0.57, 5.97, 30.44], [-2.08, 3.65, 30.38], [2.18, 3.67, 30.27], [-4.55, 3.67, 29.24], [-2.96, 6.49, 29.11], [0.04, 4.21, 29.03], [0.04, 0.4, 29.11], [-2.97, 2.67, 29.07], [-1.52, 1.36, 28.87], [-0.89, 6.0, 27.83], [-5.03, 5.9, 27.83], [-3.55, 8.16, 27.61], [-2.4, 3.75, 27.62], [0.03, 3.62, 26.75], [-1.4, 2.0, 26.28], [-4.51, 4.14, 26.58], [-1.5, 4.97, 26.4], [1.54, 2.54, 26.34], [-3.08, 5.89, 26.01], [0.46, 1.33, 25.3], [-1.72, 3.76, 24.93]], "relaxed_positions_A": [[-3.03, 6.22, 6.59], [-1.51, 6.82, 7.57], [-3.03, 7.89, 8.42], [-1.51, 5.54, 9.03], [-3.03, 4.59, 9.91], [-4.54, 3.66, 10.79], [-3.03, 5.96, 11.32], [-1.51, 6.88, 12.22], [-3.03, 7.78, 13.12], [-1.51, 5.49, 13.6], [-3.03, 4.59, 14.51], [-4.54, 3.68, 15.41], [-3.03, 5.97, 15.9], [-1.51, 6.88, 16.8], [-3.03, 7.78, 17.71], [-1.51, 5.49, 18.19], [-3.03, 4.59, 19.1], [-4.54, 3.67, 19.99], [-3.02, 5.99, 20.48], [-1.52, 6.9, 21.43], [-3.06, 7.91, 22.23], [-1.51, 5.47, 22.8], [-3.01, 4.56, 23.66], [-4.56, 3.58, 24.29], [-0.0, 1.64, 6.59], [-4.54, 6.82, 7.57], [-0.0, 3.31, 8.42], [-4.54, 5.54, 9.03], [-0.0, 0.0, 9.91], [1.51, 3.66, 10.79], [0.0, 1.37, 11.32], [1.51, 2.29, 12.22], [0.0, 3.2, 13.12], [-4.54, 5.49, 13.6], [0.0, 0.0, 14.51], [1.51, 3.68, 15.41], [0.0, 1.39, 15.9], [1.51, 2.29, 16.8], [0.0, 3.2, 17.71], [-4.54, 5.49, 18.19], [0.0, 0.0, 19.1], [1.5, 3.68, 19.99], [-0.01, 1.36, 20.54], [1.53, 2.33, 21.38], [-0.01, 3.14, 22.39], [-4.44, 5.58, 22.77], [0.06, 0.14, 23.67], [1.73, 3.7, 24.82], [-0.0, 6.22, 6.59], [-1.51, 2.24, 7.57], [-3.03, 3.31, 8.42], [1.51, 5.54, 9.03], [-0.0, 4.59, 9.91], [-1.51, 3.66, 10.79], [0.0, 5.96, 11.32], [-1.51, 2.29, 12.22], [-3.03, 3.2, 13.12], [1.51, 5.49, 13.6], [0.0, 4.59, 14.51], [-1.51, 3.68, 15.41], [0.0, 5.97, 15.9], [-1.51, 2.29, 16.8], [-3.03, 3.2, 17.71], [1.51, 5.49, 18.19], [0.0, 4.59, 19.1], [-1.5, 3.65, 20.0], [-0.0, 5.94, 20.52], [-1.52, 2.26, 21.42], [-2.99, 3.22, 22.24], [1.43, 5.52, 22.98], [-0.08, 4.46, 23.83], [-0.44, 5.87, 25.18], [1.02, 1.72, 43.83], [-2.37, 3.99, 43.64], [0.02, 3.82, 42.68], [-1.38, 2.16, 42.79], [-4.42, 4.5, 42.93], [-1.51, 4.92, 42.27], [1.44, 2.69, 42.32], [-3.03, 6.01, 42.23], [0.54, 1.47, 41.3], [-0.52, 5.99, 41.23], [-1.97, 3.58, 41.1], [2.18, 3.73, 41.07], [-4.53, 3.69, 40.01], [-2.91, 6.55, 39.77], [0.13, 4.22, 39.74], [0.08, 0.42, 39.88], [-2.96, 2.69, 39.85], [-1.52, 1.36, 39.56], [-0.86, 5.99, 38.61], [-5.1, 5.96, 38.52], [-3.6, 8.25, 38.46], [-2.36, 3.68, 38.36], [-0.0, 3.68, 37.33], [-1.49, 1.94, 37.15], [-4.51, 4.23, 37.13], [-1.47, 4.99, 37.14], [1.56, 2.7, 37.14], [-3.03, 5.98, 36.96], [0.67, 1.39, 35.93], [-0.55, 5.96, 35.84], [-2.06, 3.67, 35.76], [2.18, 3.68, 35.68], [-4.54, 3.68, 34.64], [-3.0, 6.53, 34.47], [0.03, 4.23, 34.45], [0.05, 0.4, 34.46], [-2.98, 2.7, 34.46], [-1.52, 1.39, 34.27], [-0.85, 5.98, 33.24], [-5.09, 5.96, 33.15], [-3.57, 8.26, 33.08], [-2.36, 3.68, 32.99], [-0.0, 3.68, 31.96], [-1.49, 1.94, 31.78], [-4.51, 4.23, 31.76], [-1.47, 4.99, 31.77], [1.56, 2.7, 31.77], [-3.03, 5.98, 31.59], [0.65, 1.38, 30.57], [-0.57, 5.97, 30.45], [-2.08, 3.65, 30.4], [2.18, 3.67, 30.28], [-4.55, 3.67, 29.25], [-2.97, 6.49, 29.11], [0.04, 4.22, 29.04], [0.03, 0.4, 29.12], [-2.96, 2.67, 29.08], [-1.52, 1.37, 28.88], [-0.89, 6.0, 27.84], [-5.03, 5.9, 27.84], [-3.56, 8.16, 27.61], [-2.39, 3.76, 27.63], [0.03, 3.62, 26.75], [-1.4, 2.0, 26.29], [-4.5, 4.14, 26.6], [-1.5, 4.97, 26.4], [1.54, 2.54, 26.33], [-3.08, 5.88, 26.02], [0.46, 1.34, 25.3], [-1.72, 3.75, 24.94]], "largest_force_eV_per_A": 0.017}, "notes_on_the_results": {"warnings": ["BiAlO₃'s bare levels, and so the dipole, are those of its partly filled plane, and may be far from a real surface's. So may the line-up, where the crystals hardly bond.", "The joined cell has rearranged, moving an atom of F in MgF₂ by 2.5 Å, and another search could end elsewhere.", "The crystals have begun to react or mix, and the values include that. These atoms have lost at least half of their shortest bonds to their own crystal, and are bonded to the other: 1 F of MgF₂ (from Mg to Al).", "Alone, the slab of BiAlO₃ has rearranged, moving an atom of O by 2.3 Å. Its bare levels are that slab's, and the work is measured against it.", "The joined cell is the search's own, and wasn't started again from the lower bare film, so it may not be the lowest. A lower one would have a higher work, and could have another line-up and dipole.", "The comparison with measurements had each search's own bare slabs and joined cell, so it doesn't test a work that is found this way.", "The comparison with measurements had no search of the whole zone, and took every spin–orbit shift from r²SCAN, so it doesn't test how the edges of BiAlO₃ are found here."]}, "run_times": ["structure search with the learned potential PET-MAD and D3 (142 atoms): 438 s on 16 vCPUs (Intel Xeon).", "r²SCAN+rVV10 potentials and edges of a bulk crystal in our DFT code, 2 runs (6 to 10 atoms): 3 to 5 s each on 16 vCPUs (AMD EPYC).", "HSE06 band edges of a bulk crystal in our DFT code, 2 runs (6 to 10 atoms): 5 to 10 s each on 16 vCPUs (AMD EPYC, Intel Xeon).", "r²SCAN+rVV10 relaxation of a slab in our DFT code, 7 runs (70 to 142 atoms): 43 to 176 s each on 16 vCPUs (AMD EPYC, Intel Xeon).", "r²SCAN+rVV10 single point of a slab in our DFT code, 7 runs (70 to 142 atoms): 22 to 230 s each on 16 vCPUs (AMD EPYC, Intel Xeon).", "r²SCAN+rVV10 relaxation of the film that starts from the table's slab in our DFT code (70 atoms): 80 s on 16 vCPUs (Intel Xeon).", "r²SCAN+rVV10 single point of the film that starts from the table's slab in our DFT code (70 atoms): 107 s on 16 vCPUs (Intel Xeon).", "HSE06 band edges of MgF₂, at listed points and over the zone, in our DFT code (6 atoms): 9 s on 16 vCPUs (AMD EPYC).", "HSE06 band edges of BiAlO₃, at listed points and over the zone, in our DFT code (10 atoms): 27 s on 16 vCPUs (AMD EPYC).", "HSE06 band edges of BiAlO₃ over the zone, without and with spin–orbit coupling, each started from r²SCAN, in our DFT code (10 atoms): 549 s on 16 vCPUs (Intel Xeon)."]}